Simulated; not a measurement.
{"property": "how strain changes a point defect's energies", "host": "silicon", "formula": "Si", "defect": "Ge on a site of Si paired with a vacancy of Si", "symbol": "Ge_Si–v_Si", "method": "Plane-wave PAW DFT, in a supercell of 256 sites with one k-point away from Γ, Gaussian smearing of 0.01 eV and no symmetry, at 0 K and without vibrations, dispersion or spin–orbit coupling. Each charge starts from its own lowest site, structure and spin, which a search of many sites, rebonded shapes and random moves had found in r²SCAN and HSE06, without strain and with an older build. Other low shapes or spins were tried again here, and any that came lower was taken. HSE06 relaxed the atoms to 0.005 eV/Å without strain, and to 0.01 at each strain of the series. DD-r²SCAN and r²SCAN each moved the atoms again, without strain. Each method has its own lattice and elastic constants, and its cutoff's middle is 390 eV in HSE06, 450 eV in DD-r²SCAN and 450 eV in r²SCAN. DD-r²SCAN is a dielectric-dependent global hybrid on r²SCAN, whose 8.5% of exact exchange is the inverse of r²SCAN's optical permittivity. G₀W₀ gives only the slope of the host's gap, on r²SCAN's orbitals and lattice and among 6×6×6 k-points, and warned that its gap or screening isn't converged. Each relaxed cell was searched for lower electronic states, with an open shell's net spin held. A strained one starts from the unstrained structure and magnetic order, so another form may come lower under strain. Dipoles come from the stress less the perfect supercell's, averaged over the defect's own symmetry. Charged formation energies have Kumagai and Oba's correction, with r²SCAN's static permittivity and its slope in the strain. Their dipoles take the band edge's own slope, in place of the program's estimated offset.", "known_error": "Against measurements, and as a share of their mean size, HSE06 missed the volumes of 12 dopants in Si, Ge, GaAs and diamond by 20% on average, the pressure shifts of 16 levels in Si, Ge, GaAs and InP by 19%, and the traceless dipoles of 6 defects in Si and diamond by 26%, with every clear sign right. Most of those levels' shifts are largely the band's own. No other host was checked, and so no oxide or nitride.", "definitions": "Strain and stress are positive in tension. The conventional cell's a lies along x and its b in the plane of x and y, and tensors are listed as xx, yy, zz, yz, xz and xy. The elastic dipole is minus the formation energy's slope in the strain, with the atoms' chemical potentials fixed. The relaxation volume is that energy's slope in the pressure, where 1 Å³ is 6.24 meV/GPa. It's the crystal's change of volume at a fixed number of sites. An atom's listed neighbours are only its nearest, and may leave out bonds that are over about a tenth longer. So these volumes and the series leave out the new site that a vacancy's atom may take elsewhere, which its formation volume and enthalpy would include. A charged defect's values depend on where its electrons go, and have the Fermi level tied to the valence band's top unless they name the conduction band. Where a strain splits either edge, dipoles and slopes take its mean, while the series takes the highest valence state and the lowest conduction one. Under biaxial strain the crystal is a film on the named plane with a free face, and under uniaxial stress a bar along the named direction with free sides, both by linear elasticity. Slopes are for the printed orientation under each equivalent plane or direction. The series takes at each sign the one that lowers the energy most, as if the defect could turn. Each charge is oriented and turned by itself, so the difference of two charges' printed slopes needn't be a level's.", "notes": ["At the charge 0: Another spin lay close in the search, so the spin is uncertain.", "At the charge -1: The search's lowest state in HSE06 had three unpaired electrons. A distorted one with a single unpaired electron was chosen by hand instead, as the likelier real state, so it needn't be HSE06's lowest.", "By the search it can also take the charge -2 and +2, at which it wasn't strained.", "At a biaxial strain of -2% in HSE06, the charge +1 may have changed its form, as an atom moved 0.59 Å and its spin moved.", "At a uniaxial strain of +1% in HSE06, the charge +1 may have changed its form, as an atom moved 0.27 Å and its spin moved."], "host_crystal": {"space_group": "Fd-3m", "a_b_c_Å": {"HSE06": [5.439, 5.439, 5.439], "DD-r²SCAN": [5.438, 5.438, 5.438], "r²SCAN": [5.444, 5.444, 5.444]}, "volume_per_atom_Å3": {"HSE06": 20.11, "DD-r²SCAN": 20.1, "r²SCAN": 20.17}, "bulk_modulus_GPa": {"HSE06": 98, "DD-r²SCAN": 99, "r²SCAN": 97}, "elastic_constants_in_HSE06_GPa": {"C11": 169, "C12": 63, "C44": 81}, "band_gap_eV": {"HSE06": 1.14, "DD-r²SCAN": 1.13, "r²SCAN": 0.77}, "gap_under_pressure_meV_per_GPa": {"HSE06": -17.8, "DD-r²SCAN": -17.0, "r²SCAN": -17.7, "G₀W₀": -15.4}, "dipole_to_add_per_unit_charge_for_the_conduction_band_in_HSE06_eV": [-1.7, -1.7, -1.7, 0.0, 0.0, 0.0]}, "states": [{"charge": 1, "net_spin_μB": 1, "structure_in_HSE06": {"point_group_within_0.04_Å": "1", "in_words": "One Ge has 3 Si at 2.41 to 2.48 Å, and lies 0.33 Å from a site of Si, which in the perfect crystal has 4 neighbours at a mean 2.35 Å. A site of Si, which in the perfect crystal has 4 neighbours at a mean 2.35 Å, is empty, with 1 Ge at 2.06 Å, 1 Si at 2.15 Å and 2 Si at 2.37 to 2.51 Å from its middle. The largest moments, in μB, are 0.44 on Si.", "nearest_atoms_Å": ["Ge 0.58 0.65 0.55", "Si -1.74 0.70 -1.75", "Si -1.94 -2.04 0.81", "Si 2.13 2.09 -0.61", "Si -0.63 2.06 2.13", "Si 2.04 -0.68 2.06", "Si 0.88 -2.09 -2.00"]}, "Bader_charges_and_volumes_in_HSE06": "Ge -0.21 e and 25.9 Å³", "elastic_dipole_eV": {"HSE06": [-6.2, -1.3, -6.5, -2.6, -4.9, 1.8], "DD-r²SCAN": [-3.2, -3.2, -5.3, -3.3, -3.3, 3.1], "r²SCAN": [-3.3, -3.3, -5.5, -3.0, -3.0, 3.1]}, "relaxation_volume_Å3": {"HSE06": -7.6, "DD-r²SCAN": -6.3, "r²SCAN": -6.6}, "relaxation_volume_with_the_Fermi_level_at_the_conduction_band_Å3": {"HSE06": -10.5, "DD-r²SCAN": -9.0, "r²SCAN": -9.5}, "slopes_of_the_formation_energy": {"meV_per_%_of_biaxial_strain": {"(0 0 1)": {"HSE06": 26, "DD-r²SCAN": 24, "r²SCAN": 25}, "(0 1 0)": {"HSE06": 118, "DD-r²SCAN": 61, "r²SCAN": 64}, "(1 0 0)": {"HSE06": 32, "DD-r²SCAN": 61, "r²SCAN": 64}}, "meV_per_%_of_strain_under_uniaxial_stress": {"[1 1 0]": {"HSE06": -7, "DD-r²SCAN": -22, "r²SCAN": -21}, "[1 -1 0]": {"HSE06": 31, "DD-r²SCAN": 44, "r²SCAN": 44}, "[1 0 -1]": {"HSE06": 2, "DD-r²SCAN": -6, "r²SCAN": -2}, "[0 1 1]": {"HSE06": 42, "DD-r²SCAN": 63, "r²SCAN": 62}, "[1 0 1]": {"HSE06": 108, "DD-r²SCAN": 63, "r²SCAN": 62}, "[0 1 -1]": {"HSE06": -13, "DD-r²SCAN": -6, "r²SCAN": -2}}}}, {"charge": 0, "net_spin_μB": 0, "structure_in_HSE06": {"point_group_within_0.04_Å": "m", "in_words": "One Ge has 3 Si at 2.41 to 2.55 Å, and lies 0.46 Å from a site of Si, which in the perfect crystal has 4 neighbours at a mean 2.35 Å. A site of Si, which in the perfect crystal has 4 neighbours at a mean 2.35 Å, is empty, with 1 Ge at 2.04 Å and 3 Si at 2.06 to 2.10 Å from its middle. The host's other largest moves are Si by 0.46 Å, Si by 0.46 Å and Si by 0.40 Å.", "nearest_atoms_Å": ["Ge -0.71 -0.52 -0.52", "Si 2.14 -0.52 1.56", "Si 2.14 1.56 -0.52", "Si -0.73 1.60 1.60", "Si -2.08 -2.18 0.56", "Si -2.08 0.56 -2.18", "Si 0.69 -2.02 -2.02"]}, "Bader_charges_and_volumes_in_HSE06": "Ge -0.16 e and 23.9 Å³", "elastic_dipole_eV": {"HSE06": [1.2, -19.3, -19.3, 0.2, -0.2, -0.2], "DD-r²SCAN": [1.9, -18.0, -18.0, 0.2, -0.1, -0.1], "r²SCAN": [1.8, -17.0, -17.0, 0.1, -0.1, -0.1]}, "relaxation_volume_Å3": {"HSE06": -20.4, "DD-r²SCAN": -18.5, "r²SCAN": -17.7}, "slopes_of_the_formation_energy": {"meV_per_%_of_biaxial_strain": {"(0 0 1), (0 1 0)": {"HSE06": 38, "DD-r²SCAN": 29, "r²SCAN": 28}, "(1 0 0)": {"HSE06": 396, "DD-r²SCAN": 375, "r²SCAN": 352}}, "meV_per_%_of_strain_under_uniaxial_stress": {"[1 1 0], [1 0 1]": {"HSE06": 20, "DD-r²SCAN": 15, "r²SCAN": 14}, "[1 -1 0], [1 0 -1]": {"HSE06": 16, "DD-r²SCAN": 13, "r²SCAN": 12}, "[0 1 1]": {"HSE06": 183, "DD-r²SCAN": 173, "r²SCAN": 163}, "[0 1 -1]": {"HSE06": 187, "DD-r²SCAN": 177, "r²SCAN": 167}}}}, {"charge": -1, "net_spin_μB": 1, "structure_in_HSE06": {"point_group_within_0.04_Å": "m", "in_words": "One Ge has 3 Si at 2.42 to 2.56 Å and 1 Si at 2.84 Å, and lies 0.53 Å from a site of Si, which in the perfect crystal has 4 neighbours at a mean 2.35 Å. A site of Si, which in the perfect crystal has 4 neighbours at a mean 2.35 Å, is empty, with 1 Ge at 1.97 Å and 3 Si at 2.00 to 2.13 Å from its middle. The host's other largest moves are Si by 0.48 Å and Si by 0.31 Å. The largest moments, in μB, are 0.23 on Si and 0.23 on Si.", "nearest_atoms_Å": ["Ge 0.49 0.49 -0.69", "Si -1.52 -1.52 -0.69", "Si -1.68 0.68 2.02", "Si 0.68 -1.68 2.02", "Si 2.19 -0.55 -2.06", "Si -0.55 2.19 -2.06", "Si 2.02 2.02 0.69", "Si -3.00 -3.00 0.67"]}, "Bader_charges_and_volumes_in_HSE06": "Ge -0.08 e and 23.0 Å³", "elastic_dipole_eV": {"HSE06": [-16.0, -16.0, -2.0, -0.3, -0.3, -7.2], "DD-r²SCAN": [-15.3, -15.3, -1.5, -0.6, -0.6, -7.1], "r²SCAN": [-14.7, -14.7, -1.6, -0.8, -0.8, -6.8]}, "relaxation_volume_Å3": {"HSE06": -18.6, "DD-r²SCAN": -17.3, "r²SCAN": -17.1}, "relaxation_volume_with_the_Fermi_level_at_the_conduction_band_Å3": {"HSE06": -15.7, "DD-r²SCAN": -14.6, "r²SCAN": -14.3}, "slopes_of_the_formation_energy": {"meV_per_%_of_biaxial_strain": {"(0 0 1)": {"HSE06": 306, "DD-r²SCAN": 296, "r²SCAN": 283}, "(0 1 0), (1 0 0)": {"HSE06": 61, "DD-r²SCAN": 55, "r²SCAN": 55}}, "meV_per_%_of_strain_under_uniaxial_stress": {"[1 1 0]": {"HSE06": 220, "DD-r²SCAN": 214, "r²SCAN": 205}, "[1 -1 0]": {"HSE06": 66, "DD-r²SCAN": 63, "r²SCAN": 60}, "[1 0 -1], [0 1 -1]": {"HSE06": 25, "DD-r²SCAN": 19, "r²SCAN": 18}, "[0 1 1], [1 0 1]": {"HSE06": 32, "DD-r²SCAN": 33, "r²SCAN": 34}}}}], "levels": [{"transition": "(+1/0)", "above_the_valence_band_eV": {"HSE06": 0.15, "DD-r²SCAN": 0.21, "r²SCAN": 0.06}, "growth_of_its_distance_from_the_valence_band_meV_per_GPa": {"HSE06": -80, "DD-r²SCAN": -76, "r²SCAN": -69}, "growth_of_its_distance_from_the_conduction_band_meV_per_GPa": {"HSE06": 62, "DD-r²SCAN": 59, "r²SCAN": 52}}, {"transition": "(0/-1)", "above_the_valence_band_eV": {"HSE06": 0.83, "DD-r²SCAN": 0.77, "r²SCAN": 0.6}, "growth_of_its_distance_from_the_valence_band_meV_per_GPa": {"HSE06": 12, "DD-r²SCAN": 7, "r²SCAN": 4}, "growth_of_its_distance_from_the_conduction_band_meV_per_GPa": {"HSE06": -29, "DD-r²SCAN": -24, "r²SCAN": -22}}], "agreement_of_the_methods": "Each of the defect's volumes and slopes has 3 methods. Of the 29 that aren't close to zero, they agree on every sign, and their range is a median 17% of the largest size. They agree on the order of the charges' volumes.", "series_in_HSE06": {"hydrostatic_pressure": {"volume_change_%": [-1.5, 0.0, 1.5], "pressure_GPa": [1.52, 0.0, -1.42], "band_gap_eV": [1.109, 1.136, 1.162], "charge_+1": {"change_in_formation_energy_meV": [-88, 0, 52], "the_same_at_the_conduction_band_meV": [-115, 0, 78], "mean_distance_from_Ge_to_its_3_nearest_Si_Å": [2.445, 2.443, 2.433], "mean_distance_from_an_empty_site_of_Si_to_its_neighbours_Å": [2.206, 2.273, 2.342]}, "charge_0": {"change_in_formation_energy_meV": [-203, 0, 172], "mean_distance_from_Ge_to_its_3_nearest_Si_Å": [2.446, 2.455, 2.463], "mean_distance_from_an_empty_site_of_Si_to_its_neighbours_Å": [2.022, 2.062, 2.106]}, "charge_-1": {"change_in_formation_energy_meV": [-186, 0, 157], "mean_distance_from_Ge_to_its_3_nearest_Si_Å": [2.457, 2.469, 2.48], "mean_distance_from_an_empty_site_of_Si_to_its_neighbours_Å": [2.013, 2.056, 2.095]}, "(+1/0)_above_the_valence_band_eV": [0.035, 0.15, 0.27], "(0/-1)_above_the_valence_band_eV": [0.847, 0.83, 0.816]}, "biaxial_strain_on_(0 0 1)_unless_another_is_named": {"strain_%": [-2.0, -1.0, 0.0, 1.0, 2.0], "stress_GPa": [-3.92, -1.9, 0.0, 1.8, 3.49], "volume_change_per_unit_strain": 1.26, "band_gap_eV": [0.89, 1.015, 1.136, 0.965, 0.799], "rise_of_the_valence_top_beyond_its_mean_slope_meV": [97, 46, 0, 86, 169], "what_spin–orbit_coupling_would_add_to_that_rise_meV": [0, 0, 0, -14, -16], "charge_+1": {"plane": ["(0 1 0)", "(0 1 0)", null, "(0 0 1)", "(0 0 1)"], "change_in_formation_energy_meV": [-393, -130, 0, 90, 140], "the_same_at_the_conduction_band_meV": [-639, -251, 0, -81, -197], "mean_distance_from_Ge_to_its_3_nearest_Si_Å": [2.438, 2.453, 2.443, 2.447, 2.449], "mean_distance_from_an_empty_site_of_Si_to_its_neighbours_Å": [2.031, 2.199, 2.273, 2.322, 2.372]}, "charge_0": {"plane": ["(1 0 0)", "(1 0 0)", null, "(0 0 1)", "(0 0 1)"], "change_in_formation_energy_meV": [-904, -425, 0, 26, 31], "mean_distance_from_Ge_to_its_3_nearest_Si_Å": [2.44, 2.449, 2.455, 2.463, 2.47], "mean_distance_from_an_empty_site_of_Si_to_its_neighbours_Å": [2.008, 2.031, 2.062, 2.096, 2.132]}, "charge_-1": {"plane": ["(0 0 1)", "(0 0 1)", null, "(0 1 0)", "(0 1 0)"], "change_in_formation_energy_meV": [-813, -379, 0, -43, -116], "mean_distance_from_Ge_to_its_3_nearest_Si_Å": [2.446, 2.458, 2.469, 2.476, 2.482], "mean_distance_from_an_empty_site_of_Si_to_its_neighbours_Å": [1.994, 2.021, 2.056, 2.087, 2.119]}, "(+1/0)_above_the_valence_band_eV": [-0.36, -0.145, 0.15, 0.086, 0.041], "notes": ["At -2% and -1%, (+1/0) lies in the valence band, so the charge +1 isn't stable in the gap there, though the supercell holds it.", "At -2%, (0/-1) lies in the conduction band, so the charge -1 isn't stable in the gap there, though the supercell holds it."], "(0/-1)_above_the_valence_band_eV": [0.921, 0.876, 0.83, 0.761, 0.684]}, "uniaxial_stress_along_[1 1 0]_unless_another_is_named": {"strain_%": [-1.0, 0.0, 1.0], "stress_GPa": [-1.76, 0.0, 1.7], "volume_change_per_unit_strain": 0.59, "band_gap_eV": [1.027, 1.136, 1.048], "rise_of_the_valence_top_beyond_its_mean_slope_meV": [74, 0, 40], "what_spin–orbit_coupling_would_add_to_that_rise_meV": [-13, 0, -5], "charge_+1": {"direction": ["[1 0 1]", null, "[0 1 -1]"], "change_in_formation_energy_meV": [-59, 0, 8], "the_same_at_the_conduction_band_meV": [-168, 0, -81], "mean_distance_from_Ge_to_its_3_nearest_Si_Å": [2.458, 2.443, 2.413], "mean_distance_from_an_empty_site_of_Si_to_its_neighbours_Å": [2.253, 2.273, 2.319]}, "charge_0": {"direction": ["[0 1 -1]", null, "[1 -1 0]"], "change_in_formation_energy_meV": [-199, 0, 8], "mean_distance_from_Ge_to_its_3_nearest_Si_Å": [2.449, 2.455, 2.462], "mean_distance_from_an_empty_site_of_Si_to_its_neighbours_Å": [2.046, 2.062, 2.078]}, "charge_-1": {"direction": ["[1 1 0]", null, "[1 0 -1]"], "change_in_formation_energy_meV": [-303, 0, -25], "mean_distance_from_Ge_to_its_3_nearest_Si_Å": [2.466, 2.469, 2.466], "mean_distance_from_an_empty_site_of_Si_to_its_neighbours_Å": [2.045, 2.056, 2.069]}, "(+1/0)_above_the_valence_band_eV": [0.01, 0.15, 0.151], "(0/-1)_above_the_valence_band_eV": [0.726, 0.83, 0.797]}}, "run_times": ["r²SCAN relaxation and search for lower states of the perfect supercell, in the DFT code (256 atoms): 158 s on 16 vCPUs (AMD EPYC).", "r²SCAN relaxation, in the DFT code, 9 runs (255 atoms): 192 to 1,101 s each on 8 vCPUs (AMD EPYC, Intel Xeon).", "HSE06 relaxation and search for lower states of the perfect supercell, in the DFT code (256 atoms): 30 s on one H200.", "HSE06 relaxation and search for lower states, in the DFT code, 3 runs (255 atoms): 43 to 81 s each on one H100.", "HSE06 relaxations and searches for lower states under strain of the perfect supercell, in the DFT code, 3 runs (256 atoms): 59 to 105 s each on one H100.", "HSE06 relaxations and searches for lower states under strain of the perfect supercell, in the DFT code, 6 runs (256 atoms): 56 to 110 s each on one H200.", "HSE06 relaxations and searches for lower states under strain, in the DFT code, 3 runs (255 atoms): 262 to 358 s each on one H100.", "HSE06 relaxation, in the DFT code, 2 runs (255 atoms): 19 to 20 s each on one H100.", "DD-r²SCAN relaxation and search for lower states of the perfect supercell, in the DFT code (256 atoms): 47 s on one H200.", "DD-r²SCAN relaxation and search for lower states, in the DFT code, 3 runs (255 atoms): 58 to 78 s each on one H100.", "r²SCAN relaxation and search for lower states, in the DFT code, 3 runs (255 atoms): 266 to 1,078 s each on 16 vCPUs (AMD EPYC, Intel Xeon)."]}